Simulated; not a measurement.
{"material": "F-43m CdTe(100) on C2/m CuNbO₃(110)", "family": "junctions of semiconductors and insulators", "design": {"substrate": "CuNbO3", "film": "CdTe", "fit": 1}, "method": "One abrupt interface between two stoichiometric slabs in vacuum, at 0 K, with the film strained to the substrate. Indices are on the axes of each space group's standard setting. Each crystal was relaxed beforehand in r²SCAN+rVV10 in VASP. The learned potential PET-MAD ranked its faces and endings, and with D3 chose the arrangement, and but for magnetic metals and some other magnets set the film's thinning and inner displacements and each slab's far face, which DFT holds as they are. r²SCAN+rVV10 in our DFT code (PAW, 480 eV, dipole correction) relaxed up to 6 Å on each side of the interface, and the same atoms of each slab alone, for up to three pairs of endings. The values are those of the pair with the highest work of separation less the cost of its two cuts, which is the potential's less what the bare slabs gain in DFT. Band edges are those of the unstrained bulk crystals in HSE06, plus any spin–orbit shift from r²SCAN in VASP, lined up by the atoms' potentials in each slab's middle, and followed to the interface along any field there.", "check_against_measurements": {"summary": "The valence offsets were compared with published measurements on 103 pairs, whatever face was measured, and the conduction offsets on 40, many of them derived from measured gaps. They were 0.91 and 0.93 eV off (root mean square). Half of the valence offsets were within 0.38 eV, but 19 missed by over 1 eV, and the worst by 3.9 eV. Sorted afterwards, those with a face that is said to be made neutral by a partly filled plane, or with a warning of a field, did no better than predicting no change, and those with a gap of over 6 eV were about 1.2 eV off. The work and the dipole are unchecked. About a fifth of the library was added after this comparison: most of its magnets, ordered alloys and semimetals, every crystal of over 24 atoms, and those with Pr, Nd or a noble gas.", "properties": {"valence offset": {"bar": "missed, with a mean error in a change of 0.92 eV, against a bar of 0.35 and 1.76 for predicting no change", "least_change_taken_as_resolved": "0.95 eV"}, "conduction offset": {"bar": "missed, with a mean error in a change of 0.70 eV, against a bar of 0.35 and 1.42 for predicting no change", "least_change_taken_as_resolved": "0.95 eV"}}}, "known_limit": "Our DFT code often warns that a k-mesh, which is shifted off Γ, lacks the crystal's symmetry. For 107 bulk crystals with that warning, the HSE06 gaps were within 0.1 eV of VASP's. Its effect on the slabs is untested.", "warnings": ["Nothing tests how far the two crystals would react in time, or whether this interface could be grown. Other faces, endings or oxygen contents can give very different values."], "caution": "Some of these results are doubtful; see the notes after them.", "substrate": {"formula": "CuNbO3", "space_group": "C2/m", "lattice_lengths_A": [9.458, 8.445, 6.685], "face": "(110)", "cells_in_the_ending": 1, "outer_planes_before_relaxing": "O, O at 0.9 Å, CuNbO at 1.4 Å, NbO at 1.7 Å", "on_the_relaxed_bare_face": "each element's outermost atom lies at a depth of 0.0 Å for O, 1.5 Å for Nb and 1.7 Å for Cu", "hse06_gap_eV": 2.24, "r2scan_rvv10_gap_without_spin_orbit_coupling_eV": 1.28, "spin_orbit_coupling_included": true, "bare_ionisation_energy_eV": 7.04, "bare_electron_affinity_eV": 4.8}, "film": {"formula": "CdTe", "space_group": "F-43m", "lattice_lengths_A": [6.527, 6.527, 6.527], "face": "(100)", "cells_in_the_ending": 2, "outer_planes_before_relaxing": "Cd, Te₂ at 1.6 Å", "on_the_relaxed_bare_face": "each element's outermost atom lies at a depth of 0.0 Å for Cd and 0.0 Å for Te", "note": "The lattice lengths are the unstrained crystal's, and the bare levels the strained film's.", "hse06_gap_eV": 1.29, "r2scan_rvv10_gap_without_spin_orbit_coupling_eV": 1.17, "spin_orbit_coupling_included": true, "bare_ionisation_energy_eV": 5.28, "bare_electron_affinity_eV": 3.99}, "fit": "2 cells of CdTe(100) on 1 of CuNbO₃(110), with [001] along [1-10], in 42.4 Å² and 108 atoms; the film is strained by +2.7% and −3.2% in the plane and +0.5% along its normal", "values": {"valence_offset_eV": 1.17, "conduction_offset_eV": 0.22, "work_of_separation_J_per_m2": 0.6, "shortest_distance_across_A": 2.28, "interface_dipole_eV": -0.6, "alignment": "staggered (type II), with the lower conduction edge in CuNbO₃ and the higher valence edge in CdTe"}, "standard_errors": {}, "definitions": {"valence_offset_eV": "The film's valence edge less the substrate's.", "conduction_offset_eV": "The film's conduction edge less the substrate's.", "work_of_separation_J_per_m2": "The energy to part the interface into two relaxed slabs, with the film still strained.", "shortest_distance_across_A": "The shortest distance between an atom of the substrate and one of the film.", "interface_dipole_eV": "How far joining raises the film's levels against the substrate's, from where a common vacuum level puts them."}, "search": ["the learned potential PET-MAD, with D3's dispersion, relaxed 32 placings of 4 pairs of endings, and has a work of separation of 0.59 J/m² for this one", "CuNbO₃ ends, before relaxing and in one cell of its face, in O, O at 0.9 Å, CuNbO at 1.4 Å, NbO at 1.7 Å", "CdTe(100) is made neutral by a partly filled outer plane, and ends, before relaxing and in 2 cells of its face, in Cd, Te₂ at 1.6 Å"], "other_endings": ["in the same DFT with CuNbO₃ ending in O, CuO at 0.5 Å, CuNbO at 0.9 Å, NbO at 1.2 Å, which ranks 0.10 J/m² behind: valence offset +1.47 eV, conduction offset +0.52 eV, dipole +0.12 eV and work of separation 0.54 J/m², with a bare ionisation energy of 6.62 eV for CuNbO₃ and Cd–O nearest across (its joined cell's furthest atom, of Cd, moved 1.11 Å; less sure, for states deep in a bare slab's gap and a rearranged bare slab)", "in the same DFT with CdTe ending in Te, Cd₂ at 1.6 Å, which ranks 0.19 J/m² behind: valence offset +0.47 eV, conduction offset −0.48 eV, dipole −0.36 eV and work of separation 0.65 J/m², with a bare ionisation energy of 6.22 eV for CdTe and Cd–O nearest across (its joined cell's furthest atom, of Te, moved 1.02 Å)"], "bonding": "shortest distance across 2.28 Å (Cd–O, the film's atom first); contacts within 1.17 times their covalent radii and 0.7 Å of both atoms' shortest: Cd–O 2.4 per nm² at 2.28 Å, Cd–Cu 2.4 per nm² at 2.93 Å, Te–Nb 2.4 per nm² at 3.19 Å", "structure": {"cell_A": [[6.34, 0.0, 0.0], [0.178, 6.682, 0.0], [0.0, 0.0, 60.48]], "symbols": "O O O Nb Cu O Nb Cu O O O O Cu Nb O Cu Nb O O O O O O Nb Cu O Nb Cu O O O O Cu Nb O Cu Nb O O O O O O Nb Cu O Nb Cu O O O O Cu Nb O Cu Nb O O O O O O Nb Cu O Nb Cu O O O O Cu Nb O Cu Nb O O O Cd Te Te Cd Cd Te Te Cd Cd Te Te Cd Cd Te Te Cd Cd Te Te Cd Cd Te Te Cd Cd Te Te Cd", "substrate_atoms": 80, "positions_from_the_learned_potential_A": [[5.03, 2.11, 7.25], [1.87, 6.2, 8.32], [4.34, 4.66, 8.51], [2.4, 4.6, 8.97], [2.5, 1.01, 8.93], [0.82, 3.58, 8.62], [5.33, 2.84, 8.77], [5.1, 6.23, 9.23], [3.3, 2.57, 9.48], [5.75, 1.14, 9.82], [2.52, 4.74, 10.85], [5.16, 3.3, 11.09], [3.44, 6.25, 11.4], [3.25, 2.83, 11.57], [1.47, 2.17, 11.53], [5.88, 4.88, 11.65], [6.1, 1.38, 11.81], [4.01, 1.13, 12.03], [0.35, 6.37, 12.23], [3.31, 3.71, 13.21], [5.97, 2.22, 13.6], [2.77, 6.28, 14.48], [5.27, 4.78, 14.87], [3.24, 4.61, 14.94], [3.38, 1.07, 15.15], [1.5, 3.76, 15.24], [6.14, 3.01, 15.28], [5.97, 6.36, 15.57], [4.08, 2.65, 15.74], [0.25, 1.26, 16.14], [3.4, 4.83, 16.97], [5.91, 3.43, 17.36], [4.21, 6.41, 17.54], [3.86, 3.07, 17.82], [2.16, 2.32, 17.87], [0.28, 5.01, 17.95], [0.42, 1.47, 18.16], [4.72, 1.31, 18.23], [1.07, 6.48, 18.62], [4.03, 3.86, 19.5], [0.34, 2.37, 19.9], [3.48, 6.43, 20.78], [5.99, 4.93, 21.17], [3.95, 4.76, 21.24], [4.09, 1.22, 21.45], [2.22, 3.91, 21.53], [0.51, 3.16, 21.58], [0.34, 6.51, 21.86], [4.8, 2.8, 22.04], [0.97, 1.41, 22.44], [4.12, 4.98, 23.26], [0.29, 3.58, 23.66], [4.92, 6.56, 23.83], [4.58, 3.22, 24.12], [2.87, 2.47, 24.16], [1.0, 5.16, 24.25], [1.13, 1.62, 24.46], [5.44, 1.46, 24.53], [1.78, 6.64, 24.92], [4.74, 4.01, 25.8], [1.06, 2.52, 26.2], [4.18, 6.53, 27.18], [0.34, 5.05, 27.47], [4.62, 4.83, 27.58], [4.81, 1.34, 27.75], [2.9, 4.02, 27.88], [1.15, 3.32, 27.86], [1.03, 6.63, 28.12], [5.53, 2.92, 28.31], [1.72, 1.48, 28.69], [4.86, 5.07, 29.61], [1.01, 3.66, 29.99], [5.65, 6.63, 30.29], [5.29, 3.34, 30.53], [3.58, 2.52, 30.47], [1.75, 5.22, 30.59], [1.88, 1.66, 30.61], [6.25, 1.56, 30.84], [2.33, 0.03, 31.25], [5.31, 3.87, 32.21], [3.61, 4.97, 53.23], [5.29, 0.16, 53.2], [1.75, 3.1, 53.21], [3.51, 1.63, 51.51], [0.44, 4.97, 51.47], [5.14, 3.29, 49.87], [2.08, 6.63, 49.87], [3.62, 4.97, 48.2], [0.36, 1.63, 48.2], [5.25, 6.64, 46.6], [1.99, 3.3, 46.6], [3.53, 1.63, 44.92], [0.45, 4.97, 44.92], [5.16, 3.3, 43.32], [2.08, 6.64, 43.32], [3.62, 4.97, 41.64], [0.36, 1.63, 41.64], [5.25, 6.64, 40.04], [1.99, 3.3, 40.04], [3.53, 1.63, 38.36], [0.45, 4.97, 38.36], [5.15, 3.34, 36.79], [2.1, 6.59, 36.77], [3.74, 5.02, 35.0], [0.37, 1.64, 35.17], [4.88, 0.31, 33.54], [2.23, 2.98, 33.51], [0.55, 5.06, 33.28]], "relaxed_positions_A": [[5.03, 2.11, 7.25], [1.87, 6.2, 8.32], [4.34, 4.66, 8.51], [2.4, 4.6, 8.97], [2.5, 1.01, 8.93], [0.82, 3.58, 8.62], [5.33, 2.84, 8.77], [5.1, 6.23, 9.23], [3.3, 2.57, 9.48], [5.75, 1.14, 9.82], [2.52, 4.74, 10.85], [5.16, 3.3, 11.09], [3.44, 6.25, 11.4], [3.25, 2.83, 11.57], [1.47, 2.17, 11.53], [5.88, 4.88, 11.65], [6.1, 1.38, 11.81], [4.01, 1.13, 12.03], [0.35, 6.37, 12.23], [3.31, 3.71, 13.21], [5.97, 2.22, 13.6], [2.77, 6.28, 14.48], [5.27, 4.78, 14.87], [3.24, 4.61, 14.94], [3.38, 1.07, 15.15], [1.5, 3.76, 15.24], [6.14, 3.01, 15.28], [5.97, 6.36, 15.57], [4.08, 2.65, 15.74], [0.25, 1.26, 16.14], [3.4, 4.83, 16.97], [5.91, 3.43, 17.36], [4.21, 6.41, 17.54], [3.86, 3.07, 17.82], [2.16, 2.32, 17.87], [0.28, 5.01, 17.95], [0.42, 1.47, 18.16], [4.72, 1.31, 18.23], [1.07, 6.48, 18.62], [4.03, 3.86, 19.5], [0.34, 2.37, 19.9], [3.48, 6.43, 20.78], [5.99, 4.93, 21.17], [3.95, 4.76, 21.24], [4.09, 1.22, 21.45], [2.22, 3.91, 21.53], [0.51, 3.16, 21.58], [0.34, 6.51, 21.86], [4.8, 2.8, 22.04], [0.97, 1.41, 22.44], [4.12, 4.98, 23.26], [0.29, 3.58, 23.66], [4.92, 6.56, 23.83], [4.58, 3.22, 24.12], [2.87, 2.47, 24.16], [1.0, 5.16, 24.25], [1.13, 1.62, 24.46], [5.44, 1.46, 24.53], [1.78, 6.64, 24.92], [4.74, 4.01, 25.8], [1.06, 2.52, 26.2], [4.18, 6.53, 27.17], [0.34, 5.06, 27.47], [4.61, 4.83, 27.59], [4.79, 1.34, 27.75], [2.89, 4.03, 27.89], [1.14, 3.32, 27.87], [1.02, 6.63, 28.14], [5.51, 2.92, 28.3], [1.69, 1.5, 28.69], [4.86, 5.08, 29.61], [1.0, 3.68, 29.99], [5.68, 6.64, 30.24], [5.28, 3.34, 30.53], [3.56, 2.54, 30.44], [1.72, 5.25, 30.6], [1.87, 1.67, 30.62], [6.24, 1.56, 30.84], [2.35, 0.05, 31.25], [5.3, 3.88, 32.2], [3.61, 4.97, 53.27], [5.29, 0.15, 53.25], [1.75, 3.1, 53.25], [3.51, 1.62, 51.56], [0.43, 4.96, 51.52], [5.13, 3.29, 49.92], [2.08, 6.62, 49.92], [3.62, 4.96, 48.25], [0.36, 1.62, 48.25], [5.25, 6.63, 46.64], [1.99, 3.29, 46.64], [3.53, 1.62, 44.97], [0.45, 4.96, 44.97], [5.16, 3.29, 43.36], [2.08, 6.63, 43.36], [3.62, 4.96, 41.69], [0.36, 1.62, 41.69], [5.25, 6.63, 40.08], [1.99, 3.29, 40.08], [3.53, 1.62, 38.41], [0.45, 4.96, 38.41], [5.16, 3.32, 36.83], [2.09, 6.58, 36.8], [3.78, 5.03, 35.07], [0.38, 1.65, 35.19], [4.88, 0.32, 33.54], [2.25, 3.0, 33.5], [0.56, 5.08, 33.29]], "largest_force_eV_per_A": 0.07}, "notes_on_the_results": {"warnings": ["CdTe's bare levels, and so the dipole, are those of its partly filled plane, and may be far from a real surface's. So may the line-up, where the crystals hardly bond.", "The joined cell has rearranged, moving an atom of Cd in CdTe by 1.4 Å, and another search could end elsewhere.", "Alone, the slab of CdTe has rearranged, moving an atom of Cd by 1.6 Å, much as in the joined cell. Its bare levels are that slab's, and the work is measured against it."]}, "run_times": ["structure search with the learned potential PET-MAD and D3 (108 atoms): 300 s on 16 vCPUs (Intel Xeon).", "r²SCAN+rVV10 potentials and edges of a bulk crystal in our DFT code, 2 runs (2 to 20 atoms): 4 to 20 s each on 16 vCPUs (AMD EPYC, Intel Xeon).", "HSE06 band edges of a bulk crystal in our DFT code (20 atoms): 8 s on 60 vCPUs (AMD EPYC).", "HSE06 band edges of a bulk crystal in our DFT code (2 atoms): 9 s on 16 vCPUs (AMD EPYC).", "r²SCAN+rVV10 relaxation of a slab in our DFT code, 7 runs (28 to 108 atoms): 42 to 780 s each on 16 vCPUs (AMD EPYC).", "r²SCAN+rVV10 single point of a slab in our DFT code, 7 runs (28 to 108 atoms): 29 to 219 s each on 16 vCPUs (AMD EPYC)."]}